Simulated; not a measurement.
{"formula": "ZnMo6Te6", "space_group": "C2", "property": "Bader charges", "method": {"name": "r²SCAN+rVV10, with Bader's analysis of the density", "program": "our DFT code", "known_error": "In our tests on over 100 crystals, our DFT code's and VASP's mean charges of an element differed by 0.01 e in the median, and by about 0.3 e at most, in perchlorates, where our DFT code's match a calculation with all the electrons."}, "notes": ["A Bader charge is not an oxidation state: in a salt it's usually smaller, and in an alloy it also counts how the atoms share the space.", "Our own script averages the atoms' charges, and gives any maximum of the density on a bond between two like atoms of a non-metal or metalloid to those atoms.", "Electrons between the atoms, as in an electride, count as an atom's unless the density has a maximum there.", "The values leave out spin–orbit coupling."], "caution": "The crystal's structure or ground state is in some doubt; see the notes after the results.", "values": {"mean_charges_e": {"Zn": 0.56, "Mo": 0.46, "Te": -0.55}, "mean_basin_volumes_Å3": {"Zn": 15.2, "Mo": 15.3, "Te": 37.0}}, "structure": {"cell": {"a": 17.766, "b": 4.564, "c": 9.639, "beta": 122.49}, "sites": [["Zn", "2a", 0, 0, 0], ["Mo", "4c", 0.1485, 0.7695, 0.91], ["Mo", "4c", 0.1945, 0.2694, 0.8141], ["Mo", "4c", 0.2039, 0.2698, 0.0957], ["Te", "4c", 0.0295, 0.2808, 0.7912], ["Te", "4c", 0.1318, 0.7698, 0.6042], ["Te", "4c", 0.1566, 0.759, 0.2195]], "relaxed_in": "r²SCAN+rVV10", "starting_structure": "a guess, made by putting other elements into another crystal's structure, and relaxing or resizing it with learned potentials"}, "ground_state": {"method": "r²SCAN+rVV10", "program": "our DFT code", "energy_above_hull_meV_per_atom": 9, "magnetic_order": "none"}, "notes_on_the_results": {"notes": ["The remaining notes are on the crystal's structure and ground state.", "The ground state's bands, in r²SCAN+rVV10, touch or overlap only slightly, and that functional can close a real gap."]}, "run_times": {"this_property": ["Our DFT code, r²SCAN+rVV10 single point with Bader charges (13 atoms, 288 k-points): 41 s on 16 vCPUs (AMD EPYC)."]}}